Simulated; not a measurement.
{"property": "migration barrier, by several methods", "host": "C", "host_structure": "diamond-cubic", "defect": "interstitial Sn", "charge": 2, "unpaired_electrons": 0, "definition": "The highest point of the lowest path that was found on which the guest can travel without end in at least one direction, counted from the defect's lowest form (a form is a relaxed local minimum), at a fixed charge and spin. As for diffusion in equilibrium, the path needn't pass through that form, though a guest that starts there has to get out of it first. The guest may take a host atom's site while that atom stays beside it (within 3.3 Å for the lowest form, unless the path has a lower one, and about 4.7 Å on the way, or 0.3 Å more in the larger cell). It leaves out the energy to form the defect, and any trapping at others. That path is r²SCAN's, for travel in all three dimensions. A rough first look in r²SCAN tried the charges +4, +2 and 0, and set aside +4, for which it had no lowest form that held its carriers. This one was taken as the lowest of the rest over part of the gap. It needn't be the stable one at a given Fermi level.", "in_every_method": "The structures are r²SCAN's, in fixed supercells on the host's r²SCAN lattice, and the other methods' values are at those. A method shares the doubts of those that it builds on. There is no zero-point, thermal or spin–orbit term, and the two functionals have no added dispersion term. The values are for supercells with no spin polarisation, and a state with opposite moments on two parts of the defect can be lower. A charged cell has a uniform background, and no correction, which would nearly cancel in a barrier.", "check_against_measurements": "The measured barriers were of guests and vacancies, mostly in silicon, all under 2.1 eV, and none of a halogen. RPA+ and CCSD(T) came no nearer than r²SCAN. The search can miss a lower form or path, which no later method would mend, and a measured barrier can include trapping or be along a harder direction.", "methods": [{"method": "r²SCAN", "program": "dft", "how": "Plane-wave PAW DFT, on the host's r²SCAN lattice, with the supercell fixed and all atoms free. Forms were relaxed from many starts and joined by climbing-image elastic bands, in r²SCAN at 420 eV, in 128 sites with one mean-value k-point. The search then went on from its low forms and hops in 432 sites with the Γ point. In all it took 150 relaxations and 158 bands in r²SCAN. r²SCAN's barrier is from single points on the deciding structures, at 520 eV with one mean-value k-point. Those runs were made earlier, and aren't among the times below.", "known_error": "It missed 20 measured barriers in covalent semiconductors by 0.11 eV on average (at worst 0.75 too low).", "doubts": ["Some of these results are doubtful; see the notes after them."], "barrier_eV": 4.26, "notes_on_the_results": {"doubts": ["r²SCAN's barrier changed by -0.55 eV from the smaller supercell to the larger, so it may not be converged in the cell's size.", "In r²SCAN a form with the displaced host atom further from the guest, or the host further rearranged, lies up to 0.5 eV below the lowest compact form. It isn't the zero here, so the barrier may be too low by that much, or the defect may break up before it travels."]}}, {"method": "HSE06", "program": "dft", "how": "r²SCAN's value, plus the change from r²SCAN to HSE06 in self-consistent single points, in 128 sites at 520 eV with one mean-value k-point.", "known_error": "It missed 20 measured barriers in covalent semiconductors by 0.14 eV on average (at worst 0.76 too low).", "doubts": ["Some of these results are doubtful; see the notes after them."], "barrier_eV": 4.1, "notes_on_the_results": {"doubts": ["In earlier runs, with structures that HSE06 relaxed itself, its barrier was 4.29 eV, so r²SCAN's may not suit this or the later methods."]}}, {"method": "RPA+ on r²SCAN's orbitals", "program": "dft", "how": "r²SCAN's value, plus the change from r²SCAN to exact exchange with random-phase correlation and a local short-range correction, evaluated once on r²SCAN's orbitals. That is for the whole cell of 128 sites at 500 eV, without the cores' correlation, at the one k-point (½, ½, 0).", "known_error": "It missed 19 measured barriers in covalent semiconductors by 0.11 eV on average (at worst 0.78 too low). Another k-point moved its change by up to 0.24 eV in a test with a small gap, and by 0.03 or less in four others.", "doubts": ["Some of these results are doubtful; see the notes after them."], "barrier_eV": 3.96, "each_run_with_its_scf": ["19.4 minutes on 32 vCPUs, with 24 GiB", "15.8 minutes on 32 vCPUs, with 24 GiB"], "notes_on_the_results": {"doubts": ["r²SCAN's own value at that k-point differs by 0.41 eV from that with the cell's usual sampling, so the defect's levels disperse or its state differs."]}}, {"method": "RPA+ on HSE06's orbitals", "program": "dft", "how": "HSE06's value, plus the change from HSE06 to exact exchange with random-phase correlation and a local short-range correction, evaluated once on HSE06's orbitals. That is for the whole cell of 128 sites at 500 eV, without the cores' correlation, at the one k-point (½, ½, 0).", "known_error": "It missed 20 measured barriers in covalent semiconductors by 0.11 eV on average (at worst 0.77 too low). Other k-points moved its change by up to 0.05 eV in five hops in Si and Ge.", "doubts": ["Some of these results are doubtful; see the notes after them."], "barrier_eV": 3.96, "each_run_with_its_scf": ["19.9 minutes on 32 vCPUs, with 30 GiB", "17.8 minutes on 32 vCPUs, with 30 GiB"], "notes_on_the_results": {"doubts": ["HSE06's own value at that k-point differs by 0.38 eV from that with the cell's usual sampling, so the defect's levels disperse or its state differs."]}}, {"method": "CCSD(T) embedded in RPA+", "program": "dft", "how": "The value in RPA+ on HSE06's orbitals, plus the change when coupled cluster with singles, doubles and perturbative triples replaces it for 68 electrons on and around 1 Sn and 9 C, in the same cell and at the same k-point. It keeps about 8 to 11 virtual natural orbitals for each occupied one, with an MP2 correction for more. The rest of the crystal stays in RPA+.", "known_error": "It missed 20 measured barriers in covalent semiconductors by 0.11 eV on average (at worst 0.73 too low). A larger region or more virtual orbitals moved it by up to 0.03 eV in five simple closed-shell hops.", "barrier_eV": 3.98, "each_run_with_its_scf_and_rpa": ["53.0 minutes on 32 vCPUs, with 40 GiB", "94.5 minutes on 32 vCPUs, with 40 GiB"]}], "warnings_in_those_runs": {"correlation_precision": "With these settings, the correlated method runs partly below double precision."}, "structures": {"about": "r²SCAN's places in the smaller cell, in Å, of the atoms near the change, at the minimum and then at the saddle, where like atoms are paired by nearness. The saddle needn't lie beside the minimum, so the arrows needn't show a single hop, and an atom's periodic image may be nearer to the guest than the place that is shown. A star marks CCSD(T)'s region.", "unit_cell_ang": [[3.56, 0.0, 0.0], [0.0, 3.56, 0.0], [0.0, 0.0, 3.56]], "supercell_ang": [[0.0, 7.12, 7.12], [7.12, 0.0, 7.12], [7.12, 7.12, 0.0]], "atoms": ["Sn* 0.00 0.00 0.00 → -0.34 -0.16 -0.47", "C* 1.47 -0.53 1.48 → 0.63 0.13 1.18", "C* 1.80 0.70 1.80 → 1.78 -0.27 1.76", "C* 0.96 1.40 0.95 → 0.64 1.36 0.77", "C* 2.70 1.09 2.67 → 2.53 0.86 2.52", "C* 0.67 -1.06 2.56 → 0.84 -1.02 2.73", "C* 2.57 -1.05 0.68 → 2.62 -0.99 0.77", "C* -1.21 -1.08 0.96 → -0.82 -0.79 1.29", "C* -1.14 1.07 -1.14 → -1.27 1.20 -1.24", "C* 0.96 -1.08 -1.22 → 1.03 -1.12 -1.22", "C 1.65 1.89 3.50 → 1.63 1.77 3.39", "C 3.52 1.90 1.65 → 3.42 1.78 1.63", "C -0.16 1.95 1.72 → -0.27 1.99 1.65", "C -0.22 -1.92 1.72 → -0.07 -1.87 1.83", "C 1.72 -1.92 -0.22 → 1.74 -1.86 -0.15", "C -1.91 0.03 -1.92 → -2.00 0.08 -2.01", "C 3.45 -1.81 1.66 → 3.47 -1.81 1.66", "C -1.95 -1.81 -0.11 → -1.92 -1.80 -0.21", "C -0.10 -1.81 -1.95 → -0.07 -1.86 -2.01", "C 1.73 1.96 -0.15 → 1.66 1.89 -0.12", "C 3.45 0.03 3.44 → 3.42 0.01 3.41", "C -1.01 0.91 2.55 → -1.03 0.98 2.61", "C 1.66 -1.81 3.44 → 1.71 -1.84 3.54", "C -0.12 0.00 3.42 → -0.10 0.02 3.49", "C 0.75 -2.73 0.75 → 0.78 -2.69 0.78", "C 0.76 2.79 2.60 → 0.75 2.73 2.53", "C 2.61 2.79 0.75 → 2.57 2.73 0.76", "C 3.42 0.01 -0.12 → 3.43 0.00 -0.11", "C -0.12 1.83 -1.93 → -0.15 1.88 -1.97", "C 1.71 -0.01 -1.96 → 1.72 -0.01 -1.96", "C -1.00 -0.87 -2.80 → -1.01 -0.87 -2.84", "C -1.96 -0.01 1.70 → -1.91 0.07 1.78", "C -2.80 -0.87 -1.01 → -2.80 -0.84 -1.03", "C 2.55 -2.69 2.55 → 2.57 -2.69 2.57", "C -1.93 1.83 -0.13 → -1.99 1.90 -0.15", "C -1.01 -2.67 -1.01 → -0.98 -2.68 -1.03", "C 0.78 0.91 4.32 → 0.77 0.91 4.34", "C 4.32 -0.87 2.53 → 4.33 -0.88 2.54", "C 4.33 0.91 0.77 → 4.32 0.90 0.76", "C 2.54 -0.86 4.31 → 2.57 -0.88 4.35", "C 0.77 0.90 -2.80 → 0.76 0.91 -2.81", "C 2.55 0.91 -1.01 → 2.53 0.89 -0.98", "C -2.80 0.90 0.77 → -2.79 0.92 0.77", "C 1.67 3.64 1.67 → 1.66 3.61 1.64", "C -1.03 2.74 0.77 → -1.11 2.80 0.75", "C 0.78 2.74 -1.03 → 0.75 2.74 -1.03", "C 1.65 -3.58 1.65 → 1.67 -3.57 1.67", "C -0.12 0.02 -3.69 → -0.12 0.02 -3.71"]}, "run_times": ["r²SCAN single point, in the DFT code, 2 runs (129 atoms): 9 s each on 16 vCPUs (AMD EPYC, Intel Xeon).", "HSE06 single point, in the DFT code, 2 runs (129 atoms): 32 to 33 s each on 16 vCPUs (AMD EPYC).", "RPA+ single point on r²SCAN's orbitals, in the DFT code, 2 runs (129 atoms): 947 to 1,162 s each on 32 vCPUs (AMD EPYC).", "RPA+ single point on HSE06's orbitals, in the DFT code, 2 runs (129 atoms): 1,071 to 1,197 s each on 32 vCPUs (AMD EPYC).", "CCSD(T) within RPA+ single point on HSE06's orbitals, in the DFT code, 2 runs (129 atoms): 3,181 to 5,673 s each on 32 vCPUs (AMD EPYC, Intel Xeon)."]}